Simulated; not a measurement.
{"reaction": "Mo((CH3)3CN)2(N(CH3)2)2 + H → Mo((CH3)3CN)2(CH3NCH2)(N(CH3)2) + H2", "what": "Abstraction in the gas: H takes H from C.", "abbreviations": {"(CH3)3CN": "tert-butylimido, bound by N"}, "about": "One reaction of two uncharged molecules in the gas. The first is a precursor for atomic layer or chemical vapour deposition, a fragment of one or the product of its earlier exchanges, and the other a co-reactant, etchant, by-product or radical that it may meet. Such reactions run where doses overlap, and are only analogues of those on a surface. The reaction was listed by rule, so the same pair may react faster in another way, and its molecules may never have been made. Each is taken as a monomer, though some, such as BH3 and many of Al's, dimerise. Formulas show which atoms are joined, and no multiple bonds.", "method": {"program": "PySCF 2.15.1, in Gaussian basis sets with density fitting. Elements beyond Kr have scalar-relativistic core potentials, and lighter ones no relativity.", "search": "The learned potential OrbMol-v2 searched each molecule's shapes, conformers and spins. It sought the path from random guesses with the bonds half made, and by drawing the free molecules together, and followed each saddle down on both sides. Isomers of one complex are taken to interconvert freely.", "structures": "The lowest few forms of each molecule and the lowest path's saddles were relaxed in ωB97X-D3(BJ), in def2-TZVP with def2-SVP on C and H. So were that path's intermediates, and the reactants' complex and the deepest one where the potential binds them by over 34 kJ/mol, in one whole spin. That functional also gave the harmonic vibrations (by finite differences), the dipoles, the Mayer bond orders and the Hirshfeld charges, whose free atoms are spherical, spin-restricted Hartree–Fock ones.", "energies": "Single points on those structures in def2-TZVPD, with no counterpoise correction. ωB97M-V is the main method, and each molecule has the spin that is lowest in it. Open shells are unrestricted, and so is a singlet saddle, pair's complex or molecule with a partly filled d shell, where ωB97X-D3(BJ) finds that lower. Those states were tested for stability only in that functional, from which the others start. The d⁰ molecules of Cr, Ru and Os were tested too, unless a doubt says otherwise, but are taken as open shells only where all four functionals prefer that by 8 kJ/mol or more, since exact exchange favours it. Other singlet molecules are restricted and untested. r²SCAN has no exact exchange, and usually puts barriers too low. Spin–orbit coupling is left out, but for the levels of free O, OH and halogen atoms, which are from separate first-order PBE0 runs in our DFT code.", "thermal_terms": "Ideal gases at 1 bar, of rigid rotors with unscaled harmonic vibrations, each in one conformer. The entropy of modes under about 100 cm⁻¹ is damped by Grimme's formula. All the methods share these terms.", "rates": "Transition-state theory from the free reactants over each saddle, with Eckart's tunnelling. That is in series with their meeting, as hard spheres 5 Å across, and with the products' parting, by detailed balance with such a meeting (or for a single product, with its falling apart at kT/h). They're forward rates, in the limit of high pressure, with any complex in a steady state. An error of 10 kJ/mol changes one eightfold at 300 °C. The shared entropies' error can be tenfold too, and isn't in the spread."}, "known_errors": ["Against measurements on small molecules, ωB97M-V missed three of our five marks. Its reaction enthalpies are off by 7 kJ/mol on average (8%) in 27 cases with no transition metal, which passed, and by 20 (24%) in 14 with one, which missed. Its 16 rates of abstraction are off threefold on average, which passed. Its 12 other rates are off twentyfold, and their changes between like cases by 106%, which missed. The worst are its only two of transition metals: Ti(NMe2)4 with NH3 is ten million times too slow, for no known reason, and Fe(CO)4 with H2, which changes spin, 20,000 times too fast. Its 20 activation energies are off by 7 kJ/mol (42%), which missed. In that order CCSD(T), which lacks that Ti case, is off by 6%, 16%, elevenfold, eightfold and 21%. Four more cases have no calculated rate. Nearly all the rates are of silanes and germanes, and none is of Mo, W, Ru, Rh or Ir, nor of an exchange between centres, a silylation, an addition to an oxo or a transfer of O.", "In 47 random cases with a rate, most of them small, a separate search from other random starts gave one over ten times higher in 1 (2%), by 300,000 times, and over ten times lower in 2.", "DFT refines only the potential's lowest saddle for a stage, unless that fails. "], "molecules": {"Mo((CH3)3CN)2(N(CH3)2)2": {"spin": "singlet", "reacting_bonds": ["C–H 1.10 Å, order 0.95"], "charges_e": ["Mo +0.76", "C -0.07"], "dipole_D": 0.44, "symmetry_number": 2}, "H": {"spin": "doublet", "dipole_D": 0.0, "symmetry_number": 1}, "Mo((CH3)3CN)2(CH3NCH2)(N(CH3)2)": {"spin": "doublet", "charges_e": ["Mo +0.75"], "dipole_D": 0.85, "symmetry_number": 1}, "H2": {"spin": "singlet", "reacting_bonds": ["H–H 0.76 Å, order 1.00"], "dipole_D": 0.0, "symmetry_number": 2}}, "reaction_enthalpy_at_298_K_kJ_mol": {"ωB97M-V": -63.2, "PW6B95-D3(BJ)": -71.5, "PBE0-D3(BJ)": -61.3, "r²SCAN-D4": -80.4, "range": "19.1 kJ/mol, 28% of their mean size", "signs": "agree"}, "of_which_zero_point_kJ_mol": -10.7, "reaction_entropy_at_298_K_J_mol_K": 25.5, "ωB97M-V_reaction_free_energy_at_1_bar_kJ_mol": {"100 °C": -72.8, "200 °C": -75.7, "300 °C": -78.8, "400 °C": -81.9}, "paths": [{"whole_spin": "doublet", "tries": 224, "path": "The lowest found. A lower one may exist.", "stages": [{"saddle_between": "the reactants' complex and the products' complex, by descents on the potential, whose saddle is like this one", "imaginary_mode_cm-1": "1093i", "enthalpy_over_the_free_reactants_at_298_K_kJ_mol": {"ωB97M-V": 10.3, "PW6B95-D3(BJ)": -1.2, "PBE0-D3(BJ)": -4.4, "r²SCAN-D4": -21.0, "range": "31.3 kJ/mol, 339% of their mean size", "signs": "differ"}, "of_which_zero_point_kJ_mol": -5.0, "entropy_at_298_K_J_mol_K": -99.0, "parting": ["C–H 1.25 Å, order 0.64"], "forming": ["H–H 1.09 Å, order 0.32"], "charge_on_the_first_reactants_atoms_e": 0.07, "spin_on_them": 0.48, "structure_Å": "Mo 0.00 0.00 0.00; C -2.35 2.73 -1.82; H -2.62 3.73 -2.20; H -3.06 2.47 -1.02; H -2.47 2.01 -2.65; C -0.91 2.71 -1.30; C 0.08 3.06 -2.42; H 1.11 3.02 -2.04; H -0.02 2.34 -3.25; H -0.12 4.07 -2.80; C -0.77 3.69 -0.12; H 0.27 3.68 0.26; H -1.02 4.71 -0.43; H -1.44 3.39 0.70; N -0.63 1.37 -0.84; C 3.06 2.04 0.55; H 3.47 1.44 -0.27; H 2.31 2.73 0.12; H 3.87 2.64 0.99; C 2.42 1.14 1.61; C 3.46 0.17 2.19; H 4.28 0.73 2.68; H 3.00 -0.50 2.93; H 3.90 -0.44 1.39; C 1.79 1.98 2.73; H 1.31 1.32 3.47; H 2.55 2.58 3.24; H 1.02 2.65 2.32; N 1.38 0.35 0.99; C -0.03 -1.40 -2.67; H -0.81 -0.64 -2.81; H 0.76 -1.23 -3.42; H -0.48 -2.39 -2.88; N 0.50 -1.35 -1.32; C 1.55 -2.32 -1.10; H 1.18 -3.35 -1.23; H 2.39 -2.16 -1.80; H 1.95 -2.23 -0.07; C -2.79 -0.40 0.88; H -2.96 -0.29 -0.20; H -3.48 -1.15 1.32; H -3.18 0.68 1.36; N -1.43 -0.61 1.22; C -1.23 -0.95 2.62; H -0.17 -1.14 2.82; H -1.80 -1.85 2.90; H -1.56 -0.12 3.28; H -3.45 1.65 1.77"}], "lowest_complexes_found": [{"what": "the reactants' complex", "enthalpy_over_the_free_reactants_at_298_K_kJ_mol": {"ωB97M-V": 1.6, "PW6B95-D3(BJ)": -2.3, "PBE0-D3(BJ)": -3.5, "r²SCAN-D4": -6.8, "range": "8.4 kJ/mol, of values near zero", "signs": "too near zero to tell"}, "entropy_at_298_K_J_mol_K": -77.7, "parting": ["C–H 1.11 Å, order 0.95"], "forming": ["H–H 2.93 Å, order 0.00"], "charge_on_the_first_reactants_atoms_e": -0.03, "spin_on_them": 0.08}]}], "rates": {"°C": [100, 200, 300, 400], "log10_rate_constant_cm3_per_molecule_and_s": {"ωB97M-V": [-12.7, -12.3, -12.0, -11.8], "PW6B95-D3(BJ)": [-11.3, -11.2, -11.1, -11.0], "PBE0-D3(BJ)": [-11.1, -11.0, -10.9, -10.9], "r²SCAN-D4": [-8.9, -9.2, -9.4, -9.5], "range": [3.8, 3.1, 2.6, 2.3]}, "ωB97M-V_log10_chance_per_collision": [-4.0, -3.7, -3.5, -3.3], "ωB97M-V_limited_at_300_°C_by": "a saddle", "ωB97M-V_tunnelling_factor_at_the_highest_saddle": [2.0, 1.6, 1.4, 1.3]}, "run_times": ["search over shapes, conformers and spins, with the learned potential OrbMol-v2, 2 runs (46 to 47 atoms): 369 to 395 s each on 16 vCPUs (AMD EPYC).", "ωB97X-D3(BJ) relaxations and vibrations, and single points in four functionals, in PySCF, 2 runs (46 to 47 atoms): 9,578 to 13,246 s each on 32 vCPUs (AMD EPYC, Intel Xeon).", "ωB97X-D3(BJ) relaxations and vibrations, and single points in four functionals, in PySCF, 2 runs (1 to 2 atoms): 3 to 8 s each on 4 vCPUs (AMD EPYC).", "search over shapes, conformers and spins, with the learned potential OrbMol-v2 (2 atoms): 12 s on 4 vCPUs (Intel Xeon).", "search for a reaction's path, with the learned potential OrbMol-v2 (48 atoms): 1,550 s on 16 vCPUs (Intel Xeon).", "ωB97X-D3(BJ) saddle search and vibrations, and single points in four functionals, in PySCF (48 atoms): 17,225 s on 32 vCPUs (AMD EPYC).", "ωB97X-D3(BJ) relaxation of a complex, its vibrations, and single points in four functionals, in PySCF (48 atoms): 19,422 s on 32 vCPUs (AMD EPYC).", "search for a reaction's path, with the learned potential OrbMol-v2 (48 atoms): 2,325 s on 32 vCPUs (AMD EPYC)."]}